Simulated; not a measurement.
{"series": "Thermal ALD on ZrSi₂(021) with Si2Cl6 and then H2", "what_changes": "the metal's precursor", "about": "These values are gathered from the members' own records, and the series may have further members that aren't given here. A pair of members is compared in the methods that have both. The methods disagree on it if two put it in opposite orders, each by more than any stated margin, and it's otherwise too close to tell if one is within that margin. Signs are counted likewise. A percentage is null where the mean size is within the margin. Agreement between methods doesn't show that they're right.", "quantities": [{"quantity": "the lowest temperature at which the film grows, limited or not, in K", "methods_and_checks": ["Our own mean-field simulations of thermal ALD on one face of the film, every 25 °C from 50 to 650 °C, with rate constants from plane-wave DFT: rev-vdW-DF2's structures and vibrations, and each functional's single points. Doses are 10 Pa of the precursor for 2 s and 100 Pa of each co-reactant for 10 s. optB88-vdW is close kin to rev-vdW-DF2, and RPBE has no dispersion, which can give a molecule a false barrier to landing. The model has only the film's own surface and buries free carbon only where a quantity says so, so it can miss the decomposition that ends a real window. It assumes that by-products never return, so that an uphill cycle can run, that a dose of Si or B limits itself, and that just one layer of a compound film can react in a cycle, and mixes freely. It also assumes that H and a co-reactant's own species don't crowd the precursor's, though in DFT's layers they do. Many windows rest on that, so a note gives rev-vdW-DF2's value with shared crowding where it differs. Each cycle has its own list of steps, whose choice can change a carbon-bearing precursor's growth hundreds of times, and decide whether there is any. A full layer can jam, since a step's products need their whole size in it, which can give a false lack of growth. Growth can be very sensitive to those sizes: making one residue 7% smaller cut one cycle's a hundredfold, and giving fragments that differ only in H their own sizes, in place of one, moved some onsets by over 200 K, in several functionals alike. Growth counts as the film's where it's near its composition, the precursor doesn't go on depositing with its residues, and no one foreign solid stays favoured, with over one atom a nm² of its foreign elements on the face, through all the doses (in unlimited growth, the precursor's) of the last cycle, or of most of the last ones where they swing. One usually is after some dose, so a real film may be impure. Growth doesn't count as self-limited where a longer dose of the precursor, or of a co-reactant with Al or Zn, was found to raise the deposit steeply, to several layers. All four functionals put every checked deposition from a halide, a carbonyl or RuO4 too far uphill, by about half of its enthalpy's mean size, so a lack of growth, or etching, may be false even where they agree. This model missed our pass mark against published processes (70% of each outcome right, and temperatures within 50 K, better than guessing their median and 75% in order). So did an earlier version, whose cases guided its changes. It ran at its own doses, on flat faces, and is fitted to no case, but wasn't built blind to any. Growth counted, self-limited or not, at any temperature that the paper tried, unless one foreign solid stayed favoured. The figures are rev-vdW-DF2's. Its new cases are too few for a pass. Of 6 processes that grew the metal, it grew it in 3, but all of those are just old cases with one more dose. In 6 that grew an oxide or a nitride, it grew no metal, but nothing else either. For 7 precursors, its temperatures of decomposition were a mean 219 K from the published ones (42% of the absolute temperature; +162 K with its sign), or 120 K (23%; +40 K) if their carbon can become graphite, against 85 K for guessing their median. Many of the published ones are only upper bounds, and one is disputed. On the old cases, which are no test of the changes, it grew the metal in 19 of the 24 that did (RPBE in 4, and rev-vdW-DF2 in 2 if every adsorbate crowds every other), and wrongly in 3 of the 11 that didn't. It was off by 78 K (16%; +58 K) in 18 lowest reported temperatures of growth, against 47 K for guessing, and by 267 K (50%; +255 K) in 8 of decomposition, or 126 K (24%; +37 K) with graphite, against 86 K. Temperatures outside 50 to 650 °C count as those ends, and without graphite 9 of the 15 precursors didn't decompose below 650 °C. Most of the processes that grew the metal burn the ligands of Ru, Rh or Ir, and none confirms the model's growth from a chloride, or of a silicide or an aluminide. The model also missed our pass mark on published processes for Co, Cu, Ni, Pt, W and four nitrides, with no silicide or aluminide among them. They were listed beforehand, but the model was then changed after runs on closely related cycles, and a few weren't calculated. In rev-vdW-DF2 it grew the metal in 13 of 15 that did (7 if every adsorbate crowds every other, and 4 in RPBE), though two of those were only a Cu precursor's own decomposition. The count stayed at 13 until more of nitrogen's steps were added, which made it 14, but that came after these results had been seen, so the gain is no test. It grew the metal in just 2 of 12 more that had been set aside as poorer tests. It grew a conducting nitride in 2 of 10 that did, and only from 450 °C. Of 28 that gave an oxide, another nitride or nothing, it wrongly grew the conductor in 11 (4 with that crowding), and nothing in 14. With O₂ or O₃ as the only co-reactant, all 12 processes of Co, Cu, Ni and W really gave oxides, but it gave the metal in 7. It was off by a mean 122 K (23% of the absolute temperature; +89 K with its sign) in 11 lowest reported temperatures of growth, most of all on the nitrides, against 79 K for guessing their median. In 11 temperatures of decomposition, many only bounds and none on Cu or Ni, it was off by 264 K (51%; +264 K), or 135 K (26%; +84 K) with graphite, against 66 K. Those figures count as 650 °C the 2 that didn't grow below that, and the 7 that didn't decompose (1 with graphite)."], "members": [{"member": "Zr(CH3)2Cp2", "note": "None up to 923 K in rev-vdW-DF2, r²SCAN+rVV10, optB88-vdW and RPBE. The cycles already deposit from 798 K in rev-vdW-DF2 (solid C) and 848 K in optB88-vdW (solid C), and only the favouring of that solid keeps this from counting. How much of it would form wasn't calculated. The precursor's carbon has no sink in the model's main runs, so any that stays shuts the face, and limits the growth by assumption. A lack of deposition by the precursor alone, or a window's upper end, is therefore no sign that it's stable. In the other limit, if its carbon can also become graphite with no barrier, which may be too easy, the precursor alone first goes on depositing at 500 °C in rev-vdW-DF2. Only bare C atoms and chains become graphite, so any other fragments can jam the face, and delay that by over 100 K."}, {"member": "Zr(CH3O)(MeCp)2(CH3)", "note": "None up to 923 K in rev-vdW-DF2, r²SCAN+rVV10, optB88-vdW and RPBE. The cycles already deposit from 848 K in rev-vdW-DF2 (solid ZrO2) and 848 K in optB88-vdW (solid ZrO2), and only the favouring of that solid keeps this from counting. How much of it would form wasn't calculated. The precursor's carbon has no sink in the model's main runs, so any that stays shuts the face, and limits the growth by assumption. A lack of deposition by the precursor alone, or a window's upper end, is therefore no sign that it's stable. In the other limit, if its carbon can also become graphite with no barrier, which may be too easy, the precursor alone first goes on depositing at 500 °C in rev-vdW-DF2. Only bare C atoms and chains become graphite, so any other fragments can jam the face, and delay that by over 100 K. Near or below the simulated amounts of O*, DFT's layers rebuild the face or react, so their saturation is unsure, and a real face may go on reacting."}, {"member": "Zr(N(CH3)2)3Cp", "note": "None up to 923 K in rev-vdW-DF2, r²SCAN+rVV10, optB88-vdW and RPBE. The precursor's carbon has no sink in the model's main runs, so any that stays shuts the face, and limits the growth by assumption. A lack of deposition by the precursor alone, or a window's upper end, is therefore no sign that it's stable. In the other limit, if its carbon can also become graphite with no barrier, which may be too easy, the precursor alone still stops up to 650 °C in rev-vdW-DF2. Other residues, or fragments that don't reach bare C, can still shut the face, so that is no sign of stability either."}, {"member": "Zr(N(CH3)2)4", "note": "None up to 923 K in rev-vdW-DF2, r²SCAN+rVV10, optB88-vdW and RPBE. Any metal from the precursor by itself grows at this compound face's rates, though it would soon cover the face, so such growth may be false. The precursor's carbon has no sink in the model's main runs, so any that stays shuts the face, and limits the growth by assumption. A lack of deposition by the precursor alone, or a window's upper end, is therefore no sign that it's stable. In the other limit, if its carbon can also become graphite with no barrier, which may be too easy, the precursor alone first goes on depositing at 225 °C in rev-vdW-DF2. Only bare C atoms and chains become graphite, so any other fragments can jam the face, and delay that by over 100 K. Growth counts as self-limited at 325 to 350 and 450 °C in rev-vdW-DF2; 400 to 450 and 525 to 575 °C in r²SCAN+rVV10; 475 to 500 °C in optB88-vdW, though it's unlimited at a lower temperature. Only thresholds tell the two apart, so it may still rise in step with the dose. Near or below the simulated amounts of N*, DFT's layers rebuild the face or react, so their saturation is unsure, and a real face may go on reacting."}, {"member": "ZrBr4", "note": "None up to 923 K in r²SCAN+rVV10, optB88-vdW and RPBE. With shared crowding, none. ", "rev-vdW-DF2": 798.0}, {"member": "ZrCl4", "note": "None up to 923 K in r²SCAN+rVV10, optB88-vdW and RPBE. With shared crowding, none.", "rev-vdW-DF2": 723.0}, {"member": "ZrCp2Cl2", "note": "None up to 923 K in rev-vdW-DF2, r²SCAN+rVV10, optB88-vdW and RPBE. The cycles already deposit from 873 K in rev-vdW-DF2 (solid C) and 848 K in optB88-vdW (solid C), and only the favouring of that solid keeps this from counting. How much of it would form wasn't calculated. The precursor's carbon has no sink in the model's main runs, so any that stays shuts the face, and limits the growth by assumption. A lack of deposition by the precursor alone, or a window's upper end, is therefore no sign that it's stable. In the other limit, if its carbon can also become graphite with no barrier, which may be too easy, the precursor alone first goes on depositing at 400 °C in rev-vdW-DF2. Only bare C atoms and chains become graphite, so any other fragments can jam the face, and delay that by over 100 K. "}, {"member": "ZrCpCl3", "note": "None up to 923 K in rev-vdW-DF2, r²SCAN+rVV10, optB88-vdW and RPBE. The precursor's carbon has no sink in the model's main runs, so any that stays shuts the face, and limits the growth by assumption. A lack of deposition by the precursor alone, or a window's upper end, is therefore no sign that it's stable. In the other limit, if its carbon can also become graphite with no barrier, which may be too easy, the precursor alone first goes on depositing at 450 °C in rev-vdW-DF2. Only bare C atoms and chains become graphite, so any other fragments can jam the face, and delay that by over 100 K."}, {"member": "ZrF4", "note": "None up to 923 K in rev-vdW-DF2, r²SCAN+rVV10, optB88-vdW and RPBE. In rev-vdW-DF2 ZrF4's dose is over 10,000 times its vapour pressure at 50 to 225 °C, so it would probably just condense there. The model doesn't let it, so any growth there may be false."}, {"member": "ZrI4", "note": "None up to 923 K in r²SCAN+rVV10, optB88-vdW and RPBE. With shared crowding, none. In rev-vdW-DF2 at 500 °C more of the metal goes into ZrSi than into ZrSi2. It counts as the film because the whole deposit is within 9 at.% of its composition.", "rev-vdW-DF2": 773.0}]}, {"quantity": "the lowest temperature at which one dose of the precursor by itself leaves a C atom a nm² in broken ligands, in K", "methods_and_checks": ["Our own mean-field simulations of thermal ALD on one face of the film, every 25 °C from 50 to 650 °C, with rate constants from plane-wave DFT: rev-vdW-DF2's structures and vibrations, and each functional's single points. Doses are 10 Pa of the precursor for 2 s and 100 Pa of each co-reactant for 10 s. optB88-vdW is close kin to rev-vdW-DF2, and RPBE has no dispersion, which can give a molecule a false barrier to landing. The model has only the film's own surface and buries free carbon only where a quantity says so, so it can miss the decomposition that ends a real window. It assumes that by-products never return, so that an uphill cycle can run, that a dose of Si or B limits itself, and that just one layer of a compound film can react in a cycle, and mixes freely. It also assumes that H and a co-reactant's own species don't crowd the precursor's, though in DFT's layers they do. Many windows rest on that, so a note gives rev-vdW-DF2's value with shared crowding where it differs. Each cycle has its own list of steps, whose choice can change a carbon-bearing precursor's growth hundreds of times, and decide whether there is any. A full layer can jam, since a step's products need their whole size in it, which can give a false lack of growth. Growth can be very sensitive to those sizes: making one residue 7% smaller cut one cycle's a hundredfold, and giving fragments that differ only in H their own sizes, in place of one, moved some onsets by over 200 K, in several functionals alike. Growth counts as the film's where it's near its composition, the precursor doesn't go on depositing with its residues, and no one foreign solid stays favoured, with over one atom a nm² of its foreign elements on the face, through all the doses (in unlimited growth, the precursor's) of the last cycle, or of most of the last ones where they swing. One usually is after some dose, so a real film may be impure. Growth doesn't count as self-limited where a longer dose of the precursor, or of a co-reactant with Al or Zn, was found to raise the deposit steeply, to several layers. All four functionals put every checked deposition from a halide, a carbonyl or RuO4 too far uphill, by about half of its enthalpy's mean size, so a lack of growth, or etching, may be false even where they agree. This model missed our pass mark against published processes (70% of each outcome right, and temperatures within 50 K, better than guessing their median and 75% in order). So did an earlier version, whose cases guided its changes. It ran at its own doses, on flat faces, and is fitted to no case, but wasn't built blind to any. Growth counted, self-limited or not, at any temperature that the paper tried, unless one foreign solid stayed favoured. The figures are rev-vdW-DF2's. Its new cases are too few for a pass. Of 6 processes that grew the metal, it grew it in 3, but all of those are just old cases with one more dose. In 6 that grew an oxide or a nitride, it grew no metal, but nothing else either. For 7 precursors, its temperatures of decomposition were a mean 219 K from the published ones (42% of the absolute temperature; +162 K with its sign), or 120 K (23%; +40 K) if their carbon can become graphite, against 85 K for guessing their median. Many of the published ones are only upper bounds, and one is disputed. On the old cases, which are no test of the changes, it grew the metal in 19 of the 24 that did (RPBE in 4, and rev-vdW-DF2 in 2 if every adsorbate crowds every other), and wrongly in 3 of the 11 that didn't. It was off by 78 K (16%; +58 K) in 18 lowest reported temperatures of growth, against 47 K for guessing, and by 267 K (50%; +255 K) in 8 of decomposition, or 126 K (24%; +37 K) with graphite, against 86 K. Temperatures outside 50 to 650 °C count as those ends, and without graphite 9 of the 15 precursors didn't decompose below 650 °C. Most of the processes that grew the metal burn the ligands of Ru, Rh or Ir, and none confirms the model's growth from a chloride, or of a silicide or an aluminide. The model also missed our pass mark on published processes for Co, Cu, Ni, Pt, W and four nitrides, with no silicide or aluminide among them. They were listed beforehand, but the model was then changed after runs on closely related cycles, and a few weren't calculated. In rev-vdW-DF2 it grew the metal in 13 of 15 that did (7 if every adsorbate crowds every other, and 4 in RPBE), though two of those were only a Cu precursor's own decomposition. The count stayed at 13 until more of nitrogen's steps were added, which made it 14, but that came after these results had been seen, so the gain is no test. It grew the metal in just 2 of 12 more that had been set aside as poorer tests. It grew a conducting nitride in 2 of 10 that did, and only from 450 °C. Of 28 that gave an oxide, another nitride or nothing, it wrongly grew the conductor in 11 (4 with that crowding), and nothing in 14. With O₂ or O₃ as the only co-reactant, all 12 processes of Co, Cu, Ni and W really gave oxides, but it gave the metal in 7. It was off by a mean 122 K (23% of the absolute temperature; +89 K with its sign) in 11 lowest reported temperatures of growth, most of all on the nitrides, against 79 K for guessing their median. In 11 temperatures of decomposition, many only bounds and none on Cu or Ni, it was off by 264 K (51%; +264 K), or 135 K (26%; +84 K) with graphite, against 66 K. Those figures count as 650 °C the 2 that didn't grow below that, and the 7 that didn't decompose (1 with graphite)."], "members": [{"member": "Zr(CH3)2Cp2", "note": "None up to 923 K in RPBE. Perhaps lower in rev-vdW-DF2, r²SCAN+rVV10 and optB88-vdW. The precursor's carbon has no sink in the model's main runs, so any that stays shuts the face, and limits the growth by assumption. A lack of deposition by the precursor alone, or a window's upper end, is therefore no sign that it's stable. In the other limit, if its carbon can also become graphite with no barrier, which may be too easy, the precursor alone first goes on depositing at 500 °C in rev-vdW-DF2. Only bare C atoms and chains become graphite, so any other fragments can jam the face, and delay that by over 100 K.", "rev-vdW-DF2": 323.0, "r²SCAN+rVV10": 323.0, "optB88-vdW": 323.0}, {"member": "Zr(CH3O)(MeCp)2(CH3)", "note": "None up to 923 K in RPBE. Perhaps lower in rev-vdW-DF2, r²SCAN+rVV10 and optB88-vdW. With shared crowding, 398 K. The precursor's carbon has no sink in the model's main runs, so any that stays shuts the face, and limits the growth by assumption. A lack of deposition by the precursor alone, or a window's upper end, is therefore no sign that it's stable. In the other limit, if its carbon can also become graphite with no barrier, which may be too easy, the precursor alone first goes on depositing at 500 °C in rev-vdW-DF2. Only bare C atoms and chains become graphite, so any other fragments can jam the face, and delay that by over 100 K. Near or below the simulated amounts of O*, DFT's layers rebuild the face or react, so their saturation is unsure, and a real face may go on reacting.", "rev-vdW-DF2": 323.0, "r²SCAN+rVV10": 323.0, "optB88-vdW": 323.0}, {"member": "Zr(N(CH3)2)3Cp", "note": "None up to 923 K in RPBE. Perhaps lower in rev-vdW-DF2. With shared crowding, 373 K. The precursor's carbon has no sink in the model's main runs, so any that stays shuts the face, and limits the growth by assumption. A lack of deposition by the precursor alone, or a window's upper end, is therefore no sign that it's stable. In the other limit, if its carbon can also become graphite with no barrier, which may be too easy, the precursor alone still stops up to 650 °C in rev-vdW-DF2. Other residues, or fragments that don't reach bare C, can still shut the face, so that is no sign of stability either.", "rev-vdW-DF2": 323.0, "r²SCAN+rVV10": 348.0, "optB88-vdW": 348.0}, {"member": "Zr(N(CH3)2)4", "note": "None up to 923 K in RPBE. Perhaps lower in rev-vdW-DF2, r²SCAN+rVV10 and optB88-vdW. Any metal from the precursor by itself grows at this compound face's rates, though it would soon cover the face, so such growth may be false. The precursor's carbon has no sink in the model's main runs, so any that stays shuts the face, and limits the growth by assumption. A lack of deposition by the precursor alone, or a window's upper end, is therefore no sign that it's stable. In the other limit, if its carbon can also become graphite with no barrier, which may be too easy, the precursor alone first goes on depositing at 225 °C in rev-vdW-DF2. Only bare C atoms and chains become graphite, so any other fragments can jam the face, and delay that by over 100 K. Near or below the simulated amounts of N*, DFT's layers rebuild the face or react, so their saturation is unsure, and a real face may go on reacting.", "rev-vdW-DF2": 323.0, "r²SCAN+rVV10": 323.0, "optB88-vdW": 323.0}, {"member": "ZrCp2Cl2", "note": "None up to 923 K in RPBE. Perhaps lower in rev-vdW-DF2, r²SCAN+rVV10 and optB88-vdW. The precursor's carbon has no sink in the model's main runs, so any that stays shuts the face, and limits the growth by assumption. A lack of deposition by the precursor alone, or a window's upper end, is therefore no sign that it's stable. In the other limit, if its carbon can also become graphite with no barrier, which may be too easy, the precursor alone first goes on depositing at 400 °C in rev-vdW-DF2. Only bare C atoms and chains become graphite, so any other fragments can jam the face, and delay that by over 100 K.", "rev-vdW-DF2": 323.0, "r²SCAN+rVV10": 323.0, "optB88-vdW": 323.0}, {"member": "ZrCpCl3", "note": "None up to 923 K in RPBE. With shared crowding, 648 K. The precursor's carbon has no sink in the model's main runs, so any that stays shuts the face, and limits the growth by assumption. A lack of deposition by the precursor alone, or a window's upper end, is therefore no sign that it's stable. In the other limit, if its carbon can also become graphite with no barrier, which may be too easy, the precursor alone first goes on depositing at 450 °C in rev-vdW-DF2. Only bare C atoms and chains become graphite, so any other fragments can jam the face, and delay that by over 100 K.", "rev-vdW-DF2": 623.0, "r²SCAN+rVV10": 673.0, "optB88-vdW": 623.0}], "agreement": {"margin": 25.0, "all methods": {"on_each_member's_sign": {"agree": 6, "disagree": 0}, "on_each_pair's_order": {"agree": 5, "disagree": 0, "too_close_to_tell": 10}}, "r²SCAN+rVV10 against rev-vdW-DF2": {"on_each_member's_sign": {"agree": 6, "disagree": 0}, "on_each_pair's_order": {"agree": 5, "disagree": 0, "too_close_to_tell": 10}, "mean_difference": 12.5, "mean_absolute_difference_as_percent_of_the_mean_size": 3.4, "mean_absolute_difference_in_changes_between_members_as_percent_of_their_mean_size": 21.7}, "optB88-vdW against rev-vdW-DF2": {"on_each_member's_sign": {"agree": 6, "disagree": 0}, "on_each_pair's_order": {"agree": 5, "disagree": 0, "too_close_to_tell": 10}, "mean_difference": 4.17, "mean_absolute_difference_as_percent_of_the_mean_size": 1.1, "mean_absolute_difference_in_changes_between_members_as_percent_of_their_mean_size": 8.3}}}, {"quantity": "the lowest temperature at which the precursor by itself goes on depositing if its carbon can also become graphite with no barrier, in K", "methods_and_checks": ["Our own mean-field simulations of thermal ALD on one face of the film, every 25 °C from 50 to 650 °C, with rate constants from plane-wave DFT: rev-vdW-DF2's structures and vibrations, and each functional's single points. Doses are 10 Pa of the precursor for 2 s and 100 Pa of each co-reactant for 10 s. optB88-vdW is close kin to rev-vdW-DF2, and RPBE has no dispersion, which can give a molecule a false barrier to landing. The model has only the film's own surface and buries free carbon only where a quantity says so, so it can miss the decomposition that ends a real window. It assumes that by-products never return, so that an uphill cycle can run, that a dose of Si or B limits itself, and that just one layer of a compound film can react in a cycle, and mixes freely. It also assumes that H and a co-reactant's own species don't crowd the precursor's, though in DFT's layers they do. Many windows rest on that, so a note gives rev-vdW-DF2's value with shared crowding where it differs. Each cycle has its own list of steps, whose choice can change a carbon-bearing precursor's growth hundreds of times, and decide whether there is any. A full layer can jam, since a step's products need their whole size in it, which can give a false lack of growth. Growth can be very sensitive to those sizes: making one residue 7% smaller cut one cycle's a hundredfold, and giving fragments that differ only in H their own sizes, in place of one, moved some onsets by over 200 K, in several functionals alike. Growth counts as the film's where it's near its composition, the precursor doesn't go on depositing with its residues, and no one foreign solid stays favoured, with over one atom a nm² of its foreign elements on the face, through all the doses (in unlimited growth, the precursor's) of the last cycle, or of most of the last ones where they swing. One usually is after some dose, so a real film may be impure. Growth doesn't count as self-limited where a longer dose of the precursor, or of a co-reactant with Al or Zn, was found to raise the deposit steeply, to several layers. All four functionals put every checked deposition from a halide, a carbonyl or RuO4 too far uphill, by about half of its enthalpy's mean size, so a lack of growth, or etching, may be false even where they agree. This model missed our pass mark against published processes (70% of each outcome right, and temperatures within 50 K, better than guessing their median and 75% in order). So did an earlier version, whose cases guided its changes. It ran at its own doses, on flat faces, and is fitted to no case, but wasn't built blind to any. Growth counted, self-limited or not, at any temperature that the paper tried, unless one foreign solid stayed favoured. The figures are rev-vdW-DF2's. Its new cases are too few for a pass. Of 6 processes that grew the metal, it grew it in 3, but all of those are just old cases with one more dose. In 6 that grew an oxide or a nitride, it grew no metal, but nothing else either. For 7 precursors, its temperatures of decomposition were a mean 219 K from the published ones (42% of the absolute temperature; +162 K with its sign), or 120 K (23%; +40 K) if their carbon can become graphite, against 85 K for guessing their median. Many of the published ones are only upper bounds, and one is disputed. On the old cases, which are no test of the changes, it grew the metal in 19 of the 24 that did (RPBE in 4, and rev-vdW-DF2 in 2 if every adsorbate crowds every other), and wrongly in 3 of the 11 that didn't. It was off by 78 K (16%; +58 K) in 18 lowest reported temperatures of growth, against 47 K for guessing, and by 267 K (50%; +255 K) in 8 of decomposition, or 126 K (24%; +37 K) with graphite, against 86 K. Temperatures outside 50 to 650 °C count as those ends, and without graphite 9 of the 15 precursors didn't decompose below 650 °C. Most of the processes that grew the metal burn the ligands of Ru, Rh or Ir, and none confirms the model's growth from a chloride, or of a silicide or an aluminide. The model also missed our pass mark on published processes for Co, Cu, Ni, Pt, W and four nitrides, with no silicide or aluminide among them. They were listed beforehand, but the model was then changed after runs on closely related cycles, and a few weren't calculated. In rev-vdW-DF2 it grew the metal in 13 of 15 that did (7 if every adsorbate crowds every other, and 4 in RPBE), though two of those were only a Cu precursor's own decomposition. The count stayed at 13 until more of nitrogen's steps were added, which made it 14, but that came after these results had been seen, so the gain is no test. It grew the metal in just 2 of 12 more that had been set aside as poorer tests. It grew a conducting nitride in 2 of 10 that did, and only from 450 °C. Of 28 that gave an oxide, another nitride or nothing, it wrongly grew the conductor in 11 (4 with that crowding), and nothing in 14. With O₂ or O₃ as the only co-reactant, all 12 processes of Co, Cu, Ni and W really gave oxides, but it gave the metal in 7. It was off by a mean 122 K (23% of the absolute temperature; +89 K with its sign) in 11 lowest reported temperatures of growth, most of all on the nitrides, against 79 K for guessing their median. In 11 temperatures of decomposition, many only bounds and none on Cu or Ni, it was off by 264 K (51%; +264 K), or 135 K (26%; +84 K) with graphite, against 66 K. Those figures count as 650 °C the 2 that didn't grow below that, and the 7 that didn't decompose (1 with graphite)."], "members": [{"member": "Zr(CH3)2Cp2", "note": "No temperature can be given in RPBE. The precursor's carbon has no sink in the model's main runs, so any that stays shuts the face, and limits the growth by assumption. A lack of deposition by the precursor alone, or a window's upper end, is therefore no sign that it's stable. In the other limit, if its carbon can also become graphite with no barrier, which may be too easy, the precursor alone first goes on depositing at 500 °C in rev-vdW-DF2. Only bare C atoms and chains become graphite, so any other fragments can jam the face, and delay that by over 100 K.", "rev-vdW-DF2": 773.0, "r²SCAN+rVV10": 798.0, "optB88-vdW": 748.0}, {"member": "Zr(CH3O)(MeCp)2(CH3)", "note": "No temperature can be given in RPBE. With shared crowding, 798 K. The precursor's carbon has no sink in the model's main runs, so any that stays shuts the face, and limits the growth by assumption. A lack of deposition by the precursor alone, or a window's upper end, is therefore no sign that it's stable. In the other limit, if its carbon can also become graphite with no barrier, which may be too easy, the precursor alone first goes on depositing at 500 °C in rev-vdW-DF2. Only bare C atoms and chains become graphite, so any other fragments can jam the face, and delay that by over 100 K. Near or below the simulated amounts of O*, DFT's layers rebuild the face or react, so their saturation is unsure, and a real face may go on reacting.", "rev-vdW-DF2": 773.0, "r²SCAN+rVV10": 848.0, "optB88-vdW": 798.0}, {"member": "Zr(N(CH3)2)3Cp", "note": "No temperature can be given in rev-vdW-DF2 and RPBE. The precursor's carbon has no sink in the model's main runs, so any that stays shuts the face, and limits the growth by assumption. A lack of deposition by the precursor alone, or a window's upper end, is therefore no sign that it's stable. In the other limit, if its carbon can also become graphite with no barrier, which may be too easy, the precursor alone still stops up to 650 °C in rev-vdW-DF2. Other residues, or fragments that don't reach bare C, can still shut the face, so that is no sign of stability either.", "r²SCAN+rVV10": 823.0, "optB88-vdW": 748.0}, {"member": "Zr(N(CH3)2)4", "note": "No temperature can be given in RPBE. With shared crowding, 748 K. Any metal from the precursor by itself grows at this compound face's rates, though it would soon cover the face, so such growth may be false. The precursor's carbon has no sink in the model's main runs, so any that stays shuts the face, and limits the growth by assumption. A lack of deposition by the precursor alone, or a window's upper end, is therefore no sign that it's stable. In the other limit, if its carbon can also become graphite with no barrier, which may be too easy, the precursor alone first goes on depositing at 225 °C in rev-vdW-DF2. Only bare C atoms and chains become graphite, so any other fragments can jam the face, and delay that by over 100 K. Near or below the simulated amounts of N*, DFT's layers rebuild the face or react, so their saturation is unsure, and a real face may go on reacting.", "rev-vdW-DF2": 498.0, "r²SCAN+rVV10": 548.0, "optB88-vdW": 498.0}, {"member": "ZrCp2Cl2", "note": "No temperature can be given in RPBE. The precursor's carbon has no sink in the model's main runs, so any that stays shuts the face, and limits the growth by assumption. A lack of deposition by the precursor alone, or a window's upper end, is therefore no sign that it's stable. In the other limit, if its carbon can also become graphite with no barrier, which may be too easy, the precursor alone first goes on depositing at 400 °C in rev-vdW-DF2. Only bare C atoms and chains become graphite, so any other fragments can jam the face, and delay that by over 100 K.", "rev-vdW-DF2": 673.0, "r²SCAN+rVV10": 723.0, "optB88-vdW": 673.0}, {"member": "ZrCpCl3", "note": "No temperature can be given in RPBE. With shared crowding, 748 K. The precursor's carbon has no sink in the model's main runs, so any that stays shuts the face, and limits the growth by assumption. A lack of deposition by the precursor alone, or a window's upper end, is therefore no sign that it's stable. In the other limit, if its carbon can also become graphite with no barrier, which may be too easy, the precursor alone first goes on depositing at 450 °C in rev-vdW-DF2. Only bare C atoms and chains become graphite, so any other fragments can jam the face, and delay that by over 100 K.", "rev-vdW-DF2": 723.0, "r²SCAN+rVV10": 773.0, "optB88-vdW": 698.0}], "agreement": {"margin": 25.0, "all methods": {"on_each_member's_sign": {"agree": 6, "disagree": 0}, "on_each_pair's_order": {"agree": 10, "disagree": 0, "too_close_to_tell": 5}}, "optB88-vdW against r²SCAN+rVV10": {"on_each_member's_sign": {"agree": 6, "disagree": 0}, "on_each_pair's_order": {"agree": 11, "disagree": 0, "too_close_to_tell": 4}, "mean_difference": -58.3, "mean_absolute_difference_as_percent_of_the_mean_size": 7.8, "mean_absolute_difference_in_changes_between_members_as_percent_of_their_mean_size": 11.0}, "rev-vdW-DF2 against r²SCAN+rVV10": {"on_each_member's_sign": {"agree": 5, "disagree": 0}, "on_each_pair's_order": {"agree": 8, "disagree": 0, "too_close_to_tell": 2}, "mean_difference": -50.0, "mean_absolute_difference_as_percent_of_the_mean_size": 6.8, "mean_absolute_difference_in_changes_between_members_as_percent_of_their_mean_size": 14.8}}}, {"quantity": "the width of the film's window of self-limited growth up to 400 °C, in K (25 for each temperature in it)", "methods_and_checks": ["Our own mean-field simulations of thermal ALD on one face of the film, every 25 °C from 50 to 650 °C, with rate constants from plane-wave DFT: rev-vdW-DF2's structures and vibrations, and each functional's single points. Doses are 10 Pa of the precursor for 2 s and 100 Pa of each co-reactant for 10 s. optB88-vdW is close kin to rev-vdW-DF2, and RPBE has no dispersion, which can give a molecule a false barrier to landing. The model has only the film's own surface and buries free carbon only where a quantity says so, so it can miss the decomposition that ends a real window. It assumes that by-products never return, so that an uphill cycle can run, that a dose of Si or B limits itself, and that just one layer of a compound film can react in a cycle, and mixes freely. It also assumes that H and a co-reactant's own species don't crowd the precursor's, though in DFT's layers they do. Many windows rest on that, so a note gives rev-vdW-DF2's value with shared crowding where it differs. Each cycle has its own list of steps, whose choice can change a carbon-bearing precursor's growth hundreds of times, and decide whether there is any. A full layer can jam, since a step's products need their whole size in it, which can give a false lack of growth. Growth can be very sensitive to those sizes: making one residue 7% smaller cut one cycle's a hundredfold, and giving fragments that differ only in H their own sizes, in place of one, moved some onsets by over 200 K, in several functionals alike. Growth counts as the film's where it's near its composition, the precursor doesn't go on depositing with its residues, and no one foreign solid stays favoured, with over one atom a nm² of its foreign elements on the face, through all the doses (in unlimited growth, the precursor's) of the last cycle, or of most of the last ones where they swing. One usually is after some dose, so a real film may be impure. Growth doesn't count as self-limited where a longer dose of the precursor, or of a co-reactant with Al or Zn, was found to raise the deposit steeply, to several layers. All four functionals put every checked deposition from a halide, a carbonyl or RuO4 too far uphill, by about half of its enthalpy's mean size, so a lack of growth, or etching, may be false even where they agree. This model missed our pass mark against published processes (70% of each outcome right, and temperatures within 50 K, better than guessing their median and 75% in order). So did an earlier version, whose cases guided its changes. It ran at its own doses, on flat faces, and is fitted to no case, but wasn't built blind to any. Growth counted, self-limited or not, at any temperature that the paper tried, unless one foreign solid stayed favoured. The figures are rev-vdW-DF2's. Its new cases are too few for a pass. Of 6 processes that grew the metal, it grew it in 3, but all of those are just old cases with one more dose. In 6 that grew an oxide or a nitride, it grew no metal, but nothing else either. For 7 precursors, its temperatures of decomposition were a mean 219 K from the published ones (42% of the absolute temperature; +162 K with its sign), or 120 K (23%; +40 K) if their carbon can become graphite, against 85 K for guessing their median. Many of the published ones are only upper bounds, and one is disputed. On the old cases, which are no test of the changes, it grew the metal in 19 of the 24 that did (RPBE in 4, and rev-vdW-DF2 in 2 if every adsorbate crowds every other), and wrongly in 3 of the 11 that didn't. It was off by 78 K (16%; +58 K) in 18 lowest reported temperatures of growth, against 47 K for guessing, and by 267 K (50%; +255 K) in 8 of decomposition, or 126 K (24%; +37 K) with graphite, against 86 K. Temperatures outside 50 to 650 °C count as those ends, and without graphite 9 of the 15 precursors didn't decompose below 650 °C. Most of the processes that grew the metal burn the ligands of Ru, Rh or Ir, and none confirms the model's growth from a chloride, or of a silicide or an aluminide. The model also missed our pass mark on published processes for Co, Cu, Ni, Pt, W and four nitrides, with no silicide or aluminide among them. They were listed beforehand, but the model was then changed after runs on closely related cycles, and a few weren't calculated. In rev-vdW-DF2 it grew the metal in 13 of 15 that did (7 if every adsorbate crowds every other, and 4 in RPBE), though two of those were only a Cu precursor's own decomposition. The count stayed at 13 until more of nitrogen's steps were added, which made it 14, but that came after these results had been seen, so the gain is no test. It grew the metal in just 2 of 12 more that had been set aside as poorer tests. It grew a conducting nitride in 2 of 10 that did, and only from 450 °C. Of 28 that gave an oxide, another nitride or nothing, it wrongly grew the conductor in 11 (4 with that crowding), and nothing in 14. With O₂ or O₃ as the only co-reactant, all 12 processes of Co, Cu, Ni and W really gave oxides, but it gave the metal in 7. It was off by a mean 122 K (23% of the absolute temperature; +89 K with its sign) in 11 lowest reported temperatures of growth, most of all on the nitrides, against 79 K for guessing their median. In 11 temperatures of decomposition, many only bounds and none on Cu or Ni, it was off by 264 K (51%; +264 K), or 135 K (26%; +84 K) with graphite, against 66 K. Those figures count as 650 °C the 2 that didn't grow below that, and the 7 that didn't decompose (1 with graphite)."], "members": [{"member": "Zr(CH3)2Cp2", "note": "The precursor's carbon has no sink in the model's main runs, so any that stays shuts the face, and limits the growth by assumption. A lack of deposition by the precursor alone, or a window's upper end, is therefore no sign that it's stable. In the other limit, if its carbon can also become graphite with no barrier, which may be too easy, the precursor alone first goes on depositing at 500 °C in rev-vdW-DF2. Only bare C atoms and chains become graphite, so any other fragments can jam the face, and delay that by over 100 K.", "rev-vdW-DF2": 0.0, "r²SCAN+rVV10": 0.0, "optB88-vdW": 0.0, "RPBE": 0.0}, {"member": "Zr(CH3O)(MeCp)2(CH3)", "note": "The precursor's carbon has no sink in the model's main runs, so any that stays shuts the face, and limits the growth by assumption. A lack of deposition by the precursor alone, or a window's upper end, is therefore no sign that it's stable. In the other limit, if its carbon can also become graphite with no barrier, which may be too easy, the precursor alone first goes on depositing at 500 °C in rev-vdW-DF2. Only bare C atoms and chains become graphite, so any other fragments can jam the face, and delay that by over 100 K. Near or below the simulated amounts of O*, DFT's layers rebuild the face or react, so their saturation is unsure, and a real face may go on reacting.", "rev-vdW-DF2": 0.0, "r²SCAN+rVV10": 0.0, "optB88-vdW": 0.0, "RPBE": 0.0}, {"member": "Zr(N(CH3)2)3Cp", "note": "The precursor's carbon has no sink in the model's main runs, so any that stays shuts the face, and limits the growth by assumption. A lack of deposition by the precursor alone, or a window's upper end, is therefore no sign that it's stable. In the other limit, if its carbon can also become graphite with no barrier, which may be too easy, the precursor alone still stops up to 650 °C in rev-vdW-DF2. Other residues, or fragments that don't reach bare C, can still shut the face, so that is no sign of stability either.", "rev-vdW-DF2": 0.0, "r²SCAN+rVV10": 0.0, "optB88-vdW": 0.0, "RPBE": 0.0}, {"member": "Zr(N(CH3)2)4", "note": "Any metal from the precursor by itself grows at this compound face's rates, though it would soon cover the face, so such growth may be false. The precursor's carbon has no sink in the model's main runs, so any that stays shuts the face, and limits the growth by assumption. A lack of deposition by the precursor alone, or a window's upper end, is therefore no sign that it's stable. In the other limit, if its carbon can also become graphite with no barrier, which may be too easy, the precursor alone first goes on depositing at 225 °C in rev-vdW-DF2. Only bare C atoms and chains become graphite, so any other fragments can jam the face, and delay that by over 100 K. Growth counts as self-limited at 325 to 350 and 450 °C in rev-vdW-DF2; 400 to 450 and 525 to 575 °C in r²SCAN+rVV10; 475 to 500 °C in optB88-vdW, though it's unlimited at a lower temperature. Only thresholds tell the two apart, so it may still rise in step with the dose. Near or below the simulated amounts of N*, DFT's layers rebuild the face or react, so their saturation is unsure, and a real face may go on reacting.", "rev-vdW-DF2": 0.0, "r²SCAN+rVV10": 0.0, "optB88-vdW": 0.0, "RPBE": 0.0}, {"member": "ZrBr4", "rev-vdW-DF2": 0.0, "r²SCAN+rVV10": 0.0, "optB88-vdW": 0.0, "RPBE": 0.0}, {"member": "ZrCl4", "rev-vdW-DF2": 0.0, "r²SCAN+rVV10": 0.0, "optB88-vdW": 0.0, "RPBE": 0.0}, {"member": "ZrCp2Cl2", "note": "The precursor's carbon has no sink in the model's main runs, so any that stays shuts the face, and limits the growth by assumption. A lack of deposition by the precursor alone, or a window's upper end, is therefore no sign that it's stable. In the other limit, if its carbon can also become graphite with no barrier, which may be too easy, the precursor alone first goes on depositing at 400 °C in rev-vdW-DF2. Only bare C atoms and chains become graphite, so any other fragments can jam the face, and delay that by over 100 K. ", "rev-vdW-DF2": 0.0, "r²SCAN+rVV10": 0.0, "optB88-vdW": 0.0, "RPBE": 0.0}, {"member": "ZrCpCl3", "note": "The precursor's carbon has no sink in the model's main runs, so any that stays shuts the face, and limits the growth by assumption. A lack of deposition by the precursor alone, or a window's upper end, is therefore no sign that it's stable. In the other limit, if its carbon can also become graphite with no barrier, which may be too easy, the precursor alone first goes on depositing at 450 °C in rev-vdW-DF2. Only bare C atoms and chains become graphite, so any other fragments can jam the face, and delay that by over 100 K.", "rev-vdW-DF2": 0.0, "r²SCAN+rVV10": 0.0, "optB88-vdW": 0.0, "RPBE": 0.0}, {"member": "ZrF4", "note": "In rev-vdW-DF2 ZrF4's dose is over 10,000 times its vapour pressure at 50 to 225 °C, so it would probably just condense there. The model doesn't let it, so any growth there may be false.", "rev-vdW-DF2": 0.0, "r²SCAN+rVV10": 0.0, "optB88-vdW": 0.0, "RPBE": 0.0}, {"member": "ZrI4", "note": "In rev-vdW-DF2 at 500 °C more of the metal goes into ZrSi than into ZrSi2. It counts as the film because the whole deposit is within 9 at.% of its composition.", "rev-vdW-DF2": 0.0, "r²SCAN+rVV10": 0.0, "optB88-vdW": 0.0, "RPBE": 0.0}], "agreement": {"margin": 25.0, "all methods but RPBE": {"on_each_member's_sign": {"agree": 0, "disagree": 0, "too_close_to_tell": 10}, "on_each_pair's_order": {"agree": 0, "disagree": 0, "too_close_to_tell": 45}}, "all methods": {"on_each_member's_sign": {"agree": 0, "disagree": 0, "too_close_to_tell": 10}, "on_each_pair's_order": {"agree": 0, "disagree": 0, "too_close_to_tell": 45}}, "r²SCAN+rVV10 against rev-vdW-DF2": {"on_each_member's_sign": {"agree": 0, "disagree": 0, "too_close_to_tell": 10}, "on_each_pair's_order": {"agree": 0, "disagree": 0, "too_close_to_tell": 45}, "mean_difference": 0.0, "mean_absolute_difference_as_percent_of_the_mean_size": null, "mean_absolute_difference_in_changes_between_members_as_percent_of_their_mean_size": null}, "optB88-vdW against rev-vdW-DF2": {"on_each_member's_sign": {"agree": 0, "disagree": 0, "too_close_to_tell": 10}, "on_each_pair's_order": {"agree": 0, "disagree": 0, "too_close_to_tell": 45}, "mean_difference": 0.0, "mean_absolute_difference_as_percent_of_the_mean_size": null, "mean_absolute_difference_in_changes_between_members_as_percent_of_their_mean_size": null}, "RPBE against rev-vdW-DF2": {"on_each_member's_sign": {"agree": 0, "disagree": 0, "too_close_to_tell": 10}, "on_each_pair's_order": {"agree": 0, "disagree": 0, "too_close_to_tell": 45}, "mean_difference": 0.0, "mean_absolute_difference_as_percent_of_the_mean_size": null, "mean_absolute_difference_in_changes_between_members_as_percent_of_their_mean_size": null}}}]}